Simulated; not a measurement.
{"material": "P6₃/mmc AuSn(10-11) on F-43m GaAs(110)", "family": "metals on semiconductors and insulators", "design": {"substrate": "GaAs", "film": "AuSn", "fit": 1}, "method": "One abrupt interface between two stoichiometric slabs in vacuum, at 0 K, with the film strained to the substrate. Indices are on the axes of each space group's standard setting. Each crystal was relaxed beforehand in r²SCAN+rVV10 in VASP. The learned potential PET-MAD ranked its faces and endings, and with D3 chose the arrangement, and but for magnetic metals and some other magnets set the film's thinning and inner displacements and each slab's far face, which DFT holds as they are. r²SCAN+rVV10 in our DFT code (PAW, 480 eV, dipole correction) relaxed up to 6 Å on each side of the interface, and the same atoms of each slab alone, for up to three pairs of endings. The values are those of the pair with the highest work of separation less the cost of its two cuts, which is the potential's less what the bare slabs gain in DFT. Band edges are those of the unstrained bulk crystals in HSE06, plus any spin–orbit shift from r²SCAN in VASP, lined up by the atoms' potentials in each slab's middle, and followed to the interface along any field there.", "check_against_measurements": {"summary": "The barriers were compared with published measurements on 249 pairs, whatever face was measured and with a pair's two barriers related by its measured gap, and were 0.45 eV off for electrons and 0.53 for holes (root mean square), with the largest misses on wide gaps. Their differences between two substrates under one metal beat predicting none, though for electrons only narrowly without the gaps of over 5 eV, but those between two metals on one substrate didn't: they were 0.44 eV off against 0.38, though 70% of those measured at 0.2 eV or more had the right sign. The works were compared with those of 62 pairs, mostly from liquid drops on ceramics or glass and then raised by 28% (the median by which the solid metals' calculated surface energies exceed their liquids' measured surface tensions), and were 0.76 J/m² too high on average, most of all on nitrides, SiC and diamond, and their differences were worse than predicting none (1.04 against 0.54 J/m²). The dipole is unchecked. Where two metals' barriers were calculated to differ by 0.65 eV or more, the measured difference was typically a third of that, so a ranking of metals is the calculation's, and may not hold in real contacts. The 25 electron barriers that were calculated at 0.6 eV or less, with 1.5 eV or more for holes, were 0.5 eV too low on average. About a fifth of the library was added after this comparison: most of its magnets, ordered alloys and semimetals, every crystal of over 24 atoms, and those with Pr, Nd or a noble gas. Eleven electron barriers with those metals, seven of them Cr's, were then 0.77 eV off, or 0.43 without Cr on BN, which was 2.2 eV too low. Three more were stopped unfinished.", "properties": {"electron barrier": {"bar": "missed, with an error in a change of substrate of 0.63 eV, against a bar of 0.40 and 1.31 for predicting no change", "least_change_taken_as_resolved": "0.65 eV"}, "hole barrier": {"bar": "missed, with an error in a change of substrate of 0.80 eV, against a bar of 0.40 and 1.71 for predicting no change", "least_change_taken_as_resolved": "0.8 eV"}}, "failed": {"a barrier's change between two metals on one substrate": "an error of 0.44 eV, against a bar of 0.40 and 0.38 for predicting no change", "work of separation": "an error in a change of 1.04 J/m², against a bar of 0.45 and 0.54 for predicting no change"}}, "known_limit": "Against measurements of liquid metals on crystals with a gap, this method's works of separation did worse than predicting no change. They are those of ideal, clean faces, and can be many times the measured ones, above all on diamond, SiC and nitrides. Our DFT code often warns that a k-mesh, which is shifted off Γ, lacks the crystal's symmetry. For 107 bulk crystals with that warning, the HSE06 gaps were within 0.1 eV of VASP's. Its effect on the slabs is untested.", "warnings": ["Nothing tests how far the two crystals would react in time, or whether this interface could be grown. Other faces, endings or oxygen contents can give very different values."], "substrate": {"formula": "GaAs", "space_group": "F-43m", "lattice_lengths_A": [5.65, 5.65, 5.65], "face": "(110)", "cells_in_the_ending": 1, "outer_planes_before_relaxing": "GaAs, GaAs at 2.0 Å", "on_the_relaxed_bare_face": "each element's outermost atom lies at a depth of 0.0 Å for As and 0.7 Å for Ga", "hse06_gap_eV": 1.31, "r2scan_rvv10_gap_without_spin_orbit_coupling_eV": 1.02, "spin_orbit_coupling_included": true, "bare_ionisation_energy_eV": 5.17, "bare_electron_affinity_eV": 3.86}, "film": {"formula": "AuSn", "space_group": "P6_3/mmc", "lattice_lengths_A": [4.334, 4.334, 5.586], "face": "(10-11)", "cells_in_the_ending": 1, "outer_planes_before_relaxing": "Au, AuSn at 1.4 Å, Sn at 1.8 Å", "on_the_relaxed_bare_face": "each element's outermost atom lies at a depth of 0.0 Å for Au and 0.6 Å for Sn", "note": "The lattice lengths are the unstrained crystal's, and the bare levels the strained film's.", "bare_work_function_eV": 4.63}, "fit": "4 cells of AuSn(10-11) on 5 of GaAs(110), with [11-2-3] along [1-1-2], in 112.9 Å² and 184 atoms; the film is strained by +0.2% and −3.5% in the plane and +2.4% along its normal", "values": {"electron_barrier_eV": 0.84, "hole_barrier_eV": 0.46, "work_of_separation_J_per_m2": 0.95, "shortest_distance_across_A": 2.49, "interface_dipole_eV": -0.07}, "standard_errors": {"work_of_separation_J_per_m2": 0.03, "electron_barrier_eV": 0.01, "hole_barrier_eV": 0.01, "interface_dipole_eV": 0.09, "shortest_distance_across_A": 0.04}, "definitions": {"electron_barrier_eV": "The substrate's conduction edge less the Fermi level.", "hole_barrier_eV": "The Fermi level less the substrate's valence edge.", "work_of_separation_J_per_m2": "The energy to part the interface into two relaxed slabs, with the film still strained.", "shortest_distance_across_A": "The shortest distance between an atom of the substrate and one of the film.", "interface_dipole_eV": "How far joining raises the film's levels against the substrate's, from where a common vacuum level puts them.", "standard_errors": "Rough allowances for tied endings, a field in a slab, charge in r²SCAN's bands or a semimetal's gap on the k-mesh. They aren't statistical, and leave out the method's own error."}, "search": ["the learned potential PET-MAD, with D3's dispersion, relaxed 32 placings of 2 pairs of endings, and has a work of separation of 0.92 J/m² for this one", "GaAs ends, before relaxing and in one cell of its face, in GaAs, GaAs at 2.0 Å", "AuSn ends, before relaxing and in one cell of its face, in Au, AuSn at 1.4 Å, Sn at 1.8 Å"], "other_endings": ["in the same DFT with AuSn ending in AuSn, Sn at 0.5 Å, Au at 1.8 Å, which ranks 0.06 J/m² behind: electron barrier 0.81 eV, hole barrier 0.49 eV, dipole −0.26 eV and work of separation 0.88 J/m², with a bare work function of 4.42 eV for AuSn and Au–Ga nearest across (its joined cell's furthest atom, of Au, moved 1.35 Å; less sure, for a rearranged joined cell)", "another pair of endings ties with the first, in this ranking or in the potential's alone, so its values could have come first"], "bonding": "shortest distance across 2.49 Å (Au–Ga, the film's atom first); contacts within 1.17 times their covalent radii and 0.7 Å of both atoms' shortest: Au–Ga 5.3 per nm² at 2.49–2.89 Å, Au–As 1.8 per nm² at 2.54–2.56 Å, Sn–As 1.8 per nm² at 2.70–2.75 Å", "structure": {"cell_A": [[3.995, 5.65, 0.0], [-11.985, 11.299, 0.0], [0.0, 0.0, 50.4]], "symbols": "Ga As Ga As Ga As Ga As Ga As Ga As Ga As Ga As Ga As Ga As Ga As Ga As Ga As Ga As Ga As Ga As Ga As Ga As Ga As Ga As Ga As Ga As Ga As Ga As Ga As Ga As Ga As Ga As Ga As Ga As Ga As Ga As Ga As Ga As Ga As Ga As Ga As Ga As Ga As Ga As Ga As Ga As Ga As Ga As Ga As Ga As Ga As Ga As Ga As Ga As Ga As Ga As Ga As Ga As Ga As Ga As Ga As Ga As Ga As Ga As Sn Au Sn Au Sn Au Sn Au Sn Au Sn Au Sn Au Sn Au Sn Au Sn Au Sn Au Sn Au Sn Au Sn Au Sn Au Sn Au Sn Au Sn Au Sn Au Sn Au Sn Au Sn Au Sn Au Sn Au Sn Au Sn Au Sn Au Sn Au Sn Au Sn Au Sn Au Sn Au", "substrate_atoms": 120, "positions_from_the_learned_potential_A": [[-6.0, 13.72, 8.26], [-8.0, 12.53, 7.59], [-7.99, 11.31, 9.74], [-9.99, 9.9, 9.84], [-5.99, 14.11, 11.84], [-7.99, 12.69, 11.81], [-7.99, 11.3, 13.82], [-9.99, 9.89, 13.82], [-5.99, 14.12, 15.82], [-7.99, 12.71, 15.82], [-7.99, 11.3, 17.81], [-9.99, 9.89, 17.81], [-5.99, 14.12, 19.81], [-7.99, 12.71, 19.81], [-7.99, 11.3, 21.81], [-9.99, 9.89, 21.81], [-5.99, 14.12, 23.81], [-7.99, 12.71, 23.81], [-8.0, 11.32, 25.82], [-9.99, 9.9, 25.78], [-6.02, 14.12, 27.76], [-8.0, 12.7, 27.87], [-7.83, 11.15, 29.77], [-9.96, 9.88, 29.73], [-2.0, 8.07, 8.26], [-4.0, 6.88, 7.59], [-4.0, 5.66, 9.74], [-2.0, 9.9, 9.84], [-2.0, 8.46, 11.84], [-4.0, 7.04, 11.81], [-3.99, 5.65, 13.82], [-2.0, 9.89, 13.82], [-2.0, 8.47, 15.82], [-3.99, 7.06, 15.82], [-3.99, 5.65, 17.81], [-2.0, 9.89, 17.81], [-2.0, 8.47, 19.81], [-3.99, 7.06, 19.81], [-3.99, 5.65, 21.81], [-2.0, 9.89, 21.81], [-2.0, 8.47, 23.81], [-3.99, 7.06, 23.81], [-3.99, 5.64, 25.8], [-1.99, 9.88, 25.8], [-1.96, 8.41, 27.76], [-3.98, 7.07, 27.78], [-3.98, 5.79, 29.85], [-1.87, 9.85, 29.74], [-6.0, 8.07, 8.26], [-4.0, 12.53, 7.59], [-4.0, 11.31, 9.74], [-6.0, 9.9, 9.84], [-5.99, 8.46, 11.84], [-4.0, 12.69, 11.81], [-3.99, 11.3, 13.82], [-5.99, 9.89, 13.82], [-5.99, 8.47, 15.82], [-3.99, 12.71, 15.82], [-3.99, 11.3, 17.81], [-5.99, 9.89, 17.81], [-5.99, 8.47, 19.81], [-3.99, 12.71, 19.81], [-3.99, 11.3, 21.81], [-5.99, 9.89, 21.81], [-5.99, 8.47, 23.81], [-3.99, 12.71, 23.81], [-3.99, 11.29, 25.78], [-6.0, 9.9, 25.79], [-5.96, 8.49, 27.77], [-4.0, 12.77, 27.75], [-3.98, 10.95, 29.3], [-5.9, 9.64, 29.93], [-9.99, 13.72, 8.26], [-0.01, 1.23, 7.59], [-0.0, 0.01, 9.74], [1.99, 4.25, 9.84], [-9.99, 14.11, 11.84], [-0.0, 1.39, 11.81], [3.99, 5.65, 13.82], [2.0, 4.24, 13.82], [2.0, 2.82, 15.82], [-0.0, 1.41, 15.82], [0.0, 0.0, 17.81], [2.0, 4.24, 17.81], [2.0, 2.82, 19.81], [0.0, 1.41, 19.81], [3.99, 5.65, 21.81], [2.0, 4.24, 21.81], [2.0, 2.82, 23.81], [-0.0, 1.41, 23.81], [-0.01, 0.01, 25.8], [2.01, 4.23, 25.82], [1.99, 2.84, 27.85], [-0.02, 1.46, 27.78], [0.03, 0.04, 29.74], [2.05, 4.27, 29.84], [-2.0, 2.42, 8.26], [-0.01, 6.88, 7.59], [-0.0, 5.66, 9.74], [-2.0, 4.25, 9.84], [-2.0, 2.81, 11.84], [-0.0, 7.04, 11.81], [0.0, 5.65, 13.82], [-2.0, 4.24, 13.82], [-2.0, 2.82, 15.82], [-0.0, 7.06, 15.82], [-0.0, 5.65, 17.81], [-2.0, 4.24, 17.81], [-2.0, 2.82, 19.81], [0.0, 7.06, 19.81], [0.0, 5.65, 21.81], [-2.0, 4.24, 21.81], [-2.0, 2.82, 23.81], [-0.0, 7.06, 23.81], [0.0, 5.64, 25.83], [-2.0, 4.23, 25.8], [-2.05, 2.82, 27.79], [-0.01, 6.98, 27.89], [0.04, 5.69, 30.06], [-2.06, 4.2, 29.82], [-10.03, 10.48, 42.81], [-8.7, 15.05, 42.45], [-7.25, 12.75, 42.36], [0.18, 0.48, 40.99], [-8.45, 15.07, 39.63], [-7.05, 12.62, 39.41], [-9.65, 11.57, 39.16], [-6.3, 14.83, 37.8], [-6.97, 12.4, 36.54], [-9.57, 11.42, 36.27], [-8.17, 16.04, 36.03], [-8.82, 13.63, 34.72], [-9.51, 11.22, 33.44], [-8.05, 15.79, 33.24], [-6.37, 14.08, 31.96], [0.52, 1.25, 31.86], [-6.04, 9.07, 42.81], [-4.71, 13.63, 42.45], [-3.26, 11.34, 42.36], [-7.81, 10.37, 40.99], [-8.45, 8.0, 39.63], [-3.06, 11.21, 39.41], [-5.66, 10.16, 39.16], [-6.3, 7.77, 37.8], [-2.98, 11.07, 36.43], [-5.52, 10.0, 36.28], [-8.17, 8.93, 35.97], [-5.05, 12.33, 34.5], [-5.38, 9.72, 33.52], [-7.92, 8.9, 33.06], [-6.66, 6.46, 32.79], [-7.11, 11.57, 32.18], [-2.04, 7.66, 42.81], [-4.71, 6.57, 42.45], [-3.26, 4.28, 42.36], [-3.82, 8.96, 40.99], [-4.45, 6.59, 39.63], [-3.06, 4.15, 39.41], [-1.66, 8.74, 39.16], [-2.31, 6.36, 37.8], [-3.03, 4.01, 36.45], [-1.61, 8.57, 36.21], [-4.17, 7.52, 35.83], [-4.88, 5.2, 34.54], [-1.59, 8.31, 33.36], [-3.99, 6.99, 32.06], [-2.69, 4.72, 32.9], [-3.4, 9.68, 31.76], [1.95, 6.25, 42.81], [-0.71, 5.16, 42.45], [0.74, 2.87, 42.36], [0.18, 7.54, 40.99], [-0.46, 5.18, 39.63], [0.94, 2.74, 39.41], [-1.66, 1.68, 39.16], [1.69, 4.95, 37.8], [0.96, 2.55, 36.54], [-1.66, 1.6, 36.31], [-0.19, 6.11, 35.82], [-0.67, 3.69, 34.53], [2.36, 6.84, 33.54], [-0.2, 5.99, 32.72], [1.46, 3.64, 32.46], [0.96, 8.09, 31.39]], "relaxed_positions_A": [[-6.0, 13.72, 8.26], [-8.0, 12.53, 7.59], [-7.99, 11.31, 9.74], [-9.99, 9.9, 9.84], [-5.99, 14.11, 11.84], [-7.99, 12.69, 11.81], [-7.99, 11.3, 13.82], [-9.99, 9.89, 13.82], [-5.99, 14.12, 15.82], [-7.99, 12.71, 15.82], [-7.99, 11.3, 17.81], [-9.99, 9.89, 17.81], [-5.99, 14.12, 19.81], [-7.99, 12.71, 19.81], [-7.99, 11.3, 21.81], [-9.99, 9.89, 21.81], [-5.99, 14.12, 23.81], [-7.99, 12.71, 23.81], [-8.0, 11.32, 25.83], [-10.0, 9.91, 25.78], [-6.04, 14.15, 27.76], [-8.0, 12.7, 27.86], [-7.85, 11.17, 29.79], [-9.97, 9.9, 29.74], [-2.0, 8.07, 8.26], [-4.0, 6.88, 7.59], [-4.0, 5.66, 9.74], [-2.0, 9.9, 9.84], [-2.0, 8.46, 11.84], [-4.0, 7.04, 11.81], [-3.99, 5.65, 13.82], [-2.0, 9.89, 13.82], [-2.0, 8.47, 15.82], [-3.99, 7.06, 15.82], [-3.99, 5.65, 17.81], [-2.0, 9.89, 17.81], [-2.0, 8.47, 19.81], [-3.99, 7.06, 19.81], [-3.99, 5.65, 21.81], [-2.0, 9.89, 21.81], [-2.0, 8.47, 23.81], [-3.99, 7.06, 23.81], [-3.99, 5.64, 25.8], [-1.99, 9.88, 25.8], [-1.96, 8.4, 27.76], [-3.98, 7.06, 27.8], [-3.98, 5.76, 29.88], [-1.9, 9.87, 29.71], [-6.0, 8.07, 8.26], [-4.0, 12.53, 7.59], [-4.0, 11.31, 9.74], [-6.0, 9.9, 9.84], [-5.99, 8.46, 11.84], [-4.0, 12.69, 11.81], [-3.99, 11.3, 13.82], [-5.99, 9.89, 13.82], [-5.99, 8.47, 15.82], [-3.99, 12.71, 15.82], [-3.99, 11.3, 17.81], [-5.99, 9.89, 17.81], [-5.99, 8.47, 19.81], [-3.99, 12.71, 19.81], [-3.99, 11.3, 21.81], [-5.99, 9.89, 21.81], [-5.99, 8.47, 23.81], [-3.99, 12.71, 23.81], [-3.99, 11.3, 25.79], [-6.0, 9.91, 25.79], [-5.94, 8.5, 27.78], [-4.0, 12.81, 27.74], [-3.99, 10.99, 29.28], [-5.89, 9.66, 29.93], [-9.99, 13.72, 8.26], [-0.01, 1.23, 7.59], [-0.0, 0.01, 9.74], [1.99, 4.25, 9.84], [-9.99, 14.11, 11.84], [-0.0, 1.39, 11.81], [3.99, 5.65, 13.82], [2.0, 4.24, 13.82], [2.0, 2.82, 15.82], [0.0, 1.41, 15.82], [0.0, 0.0, 17.81], [2.0, 4.24, 17.81], [2.0, 2.82, 19.81], [0.0, 1.41, 19.81], [3.99, 5.65, 21.81], [2.0, 4.24, 21.81], [2.0, 2.82, 23.81], [0.0, 1.41, 23.81], [-0.01, 0.01, 25.8], [2.0, 4.22, 25.82], [1.98, 2.82, 27.85], [-0.03, 1.44, 27.77], [-0.01, 0.01, 29.75], [1.99, 4.26, 29.83], [-2.0, 2.42, 8.26], [-0.01, 6.88, 7.59], [-0.0, 5.66, 9.74], [-2.0, 4.25, 9.84], [-2.0, 2.81, 11.84], [-0.0, 7.04, 11.81], [0.0, 5.65, 13.82], [-2.0, 4.24, 13.82], [-2.0, 2.82, 15.82], [0.0, 7.06, 15.82], [0.0, 5.65, 17.81], [-2.0, 4.24, 17.81], [-2.0, 2.82, 19.81], [0.0, 7.06, 19.81], [0.0, 5.65, 21.81], [-2.0, 4.24, 21.81], [-2.0, 2.82, 23.81], [0.0, 7.06, 23.81], [0.0, 5.63, 25.82], [-2.01, 4.22, 25.8], [-2.06, 2.81, 27.79], [-0.02, 6.97, 27.88], [0.0, 5.71, 30.08], [-2.07, 4.19, 29.8], [-9.98, 10.48, 42.82], [-8.65, 15.04, 42.46], [-7.21, 12.75, 42.36], [0.22, 0.48, 41.0], [-8.4, 15.07, 39.64], [-7.0, 12.62, 39.42], [-9.6, 11.57, 39.17], [-6.25, 14.83, 37.81], [-6.93, 12.42, 36.49], [-9.52, 11.41, 36.26], [-8.13, 16.08, 36.01], [-8.82, 13.68, 34.72], [-9.53, 11.33, 33.39], [-8.06, 15.84, 33.19], [-6.4, 14.09, 31.97], [0.44, 1.31, 31.82], [-5.99, 9.07, 42.82], [-4.66, 13.63, 42.46], [-3.21, 11.34, 42.36], [-7.77, 10.37, 41.0], [-8.4, 8.0, 39.64], [-3.01, 11.21, 39.42], [-5.61, 10.15, 39.17], [-6.25, 7.77, 37.81], [-2.96, 11.07, 36.43], [-5.5, 9.98, 36.28], [-8.14, 8.93, 35.96], [-4.96, 12.3, 34.54], [-5.38, 9.7, 33.5], [-7.95, 8.94, 33.08], [-6.75, 6.43, 32.74], [-7.09, 11.56, 32.19], [-1.99, 7.66, 42.82], [-4.66, 6.57, 42.46], [-3.21, 4.28, 42.36], [-3.77, 8.95, 41.0], [-4.41, 6.59, 39.64], [-3.01, 4.15, 39.42], [-1.61, 8.74, 39.17], [-2.26, 6.36, 37.81], [-3.02, 4.02, 36.45], [-1.59, 8.55, 36.18], [-4.16, 7.52, 35.83], [-4.91, 5.21, 34.54], [-1.53, 8.32, 33.31], [-4.06, 6.94, 32.11], [-2.71, 4.69, 32.91], [-3.4, 9.59, 31.74], [2.0, 6.25, 42.82], [-0.66, 5.16, 42.46], [0.78, 2.86, 42.36], [0.22, 7.54, 41.0], [-0.41, 5.18, 39.64], [0.99, 2.73, 39.42], [-1.61, 1.68, 39.17], [1.74, 4.94, 37.81], [1.02, 2.55, 36.55], [-1.61, 1.61, 36.34], [-0.14, 6.1, 35.87], [-0.62, 3.7, 34.55], [2.34, 6.85, 33.57], [-0.2, 5.95, 32.74], [1.48, 3.64, 32.45], [0.99, 8.06, 31.38]], "largest_force_eV_per_A": 0.028}, "run_times": ["structure search with the learned potential PET-MAD and D3 (184 atoms): 301 s on 16 vCPUs (Intel Xeon).", "r²SCAN+rVV10 potentials and edges of a bulk crystal in our DFT code (2 atoms): 9 s on 16 vCPUs (Intel Xeon).", "HSE06 band edges of a bulk crystal in our DFT code (2 atoms): 11 s on 16 vCPUs (Intel Xeon).", "r²SCAN+rVV10 relaxation of a slab in our DFT code, 5 runs (64 to 184 atoms): 117 to 1,380 s each on 16 vCPUs (Intel Xeon).", "r²SCAN+rVV10 single point of a slab in our DFT code, 2 runs (184 atoms): 438 to 537 s each on 60 vCPUs (Intel Xeon).", "r²SCAN+rVV10 single point of a slab in our DFT code, 3 runs (64 to 120 atoms): 85 to 326 s each on 16 vCPUs (Intel Xeon)."]}